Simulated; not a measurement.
{"formula": "Bi6ScNb3O18", "space_group": "P1", "property": "orbital make-up of the electronic states", "method": {"name": "r²SCAN, with Löwdin's projections of the states", "program": "our DFT code", "known_error": "In our tests on 61 crystals, our DFT code and VASP agreed within 0.05 eV on a centre and 1 point on a share nine times in ten, but another choice of orbitals often changes a share by 10 to 60% of itself, and typically moves a centre by 0.1 eV, or by 0.3 for an early metal's d and 0.7 for a metal's p."}, "notes": ["Our DFT code projects the states on free atoms' orbitals, made orthogonal by Löwdin's method, and our own script averages over energy, so counts and shares are approximate.", "A shell's centre is the mean energy of the middle 80% of its filled states, over all its element's atoms, and its marks are the means around their 10% and 90% points. Its count includes its share of the bonds, so a formally empty shell has one too.", "What a shell has below the lowest energy that is counted, as in the 2s bands of N, O and F, is left out, so its count can be short.", "Energies are from the valence-band top, and states are counted down to −12 eV, or −17 for Bi 6s. A shell may have gaps between its marks, so its centre is a mean and needn't be a level. Weight in a distant band can pull a mark far out, and the centre too.", "The shares of the highest filled and the lowest empty state are means over any states that are degenerate with them. Those within 0.3 eV can differ, since a flatter band nearby can outweigh that state.", "The rest of the states lies in shells that aren't named, such as most elements' outer s, or in no orbital, as between the atoms. Most metals' empty p shells aren't projected on, so their neighbours' counts and shares take in part of that weight.", "The d shell of Sc is wide enough to take in part of the neighbours' states, so its weight in the filled states can be too high.", "These states are calculated without spin–orbit coupling, which would split Bi 6p."], "values": {"filled_shells": {"Bi 6s": {"electrons_per_atom": 1.8, "centre_eV": -7.89, "lower_mark_eV": -9.7, "upper_mark_eV": -0.7}, "Bi 6p": {"electrons_per_atom": 1.3, "centre_eV": -3.37, "lower_mark_eV": -4.9, "upper_mark_eV": -1.1}, "Sc 3d": {"electrons_per_atom": 1.2, "centre_eV": -2.64, "lower_mark_eV": -4.8, "upper_mark_eV": -0.9}, "Nb 4d": {"electrons_per_atom": 2.5, "centre_eV": -3.78, "lower_mark_eV": -5.2, "upper_mark_eV": -1.9}, "O 2p": {"electrons_per_atom": 4.9, "centre_eV": -2.39, "lower_mark_eV": -4.8, "upper_mark_eV": -0.7}}, "shares_within_0.3_eV_of_the_valence_band_top_percent": {"O 2p": 78, "Bi 6s": 13, "Bi 6p": 4, "Nb 4d": 1, "Sc 3d": 1, "the rest": 2}, "shares_within_0.3_eV_of_the_conduction_band_bottom_percent": {"Nb 4d": 81, "O 2p": 13, "Bi 6p": 3, "the rest": 3}, "shares_of_the_highest_filled_state_percent": {"O 2p": 85, "Bi 6s": 9, "Bi 6p": 2, "Nb 4d": 1, "the rest": 3}, "shares_of_the_lowest_empty_state_percent": {"Nb 4d": 83, "O 2p": 13, "Bi 6p": 3, "the rest": 2}}, "structure": {"cell": {"a": 5.476, "b": 5.544, "c": 13.185, "alpha": 90.17, "beta": 101.79, "gamma": 90.32}, "sites": [["Bi", "1a", 0, 0, 0], ["Bi", "1a", 0.0317, 0.5111, 0.1928], ["Bi", "1a", 0.2593, 0.5137, 0.608], ["Bi", "1a", 0.436, 0.4673, 0.9967], ["Bi", "1a", 0.5877, 0.9864, 0.1987], ["Bi", "1a", 0.7403, 0.013, 0.6084], ["Sc", "1a", 0.3303, 0.0721, 0.7713], ["Nb", "1a", 0.1632, 0.0605, 0.4245], ["Nb", "1a", 0.6621, 0.5616, 0.4254], ["Nb", "1a", 0.8391, 0.5747, 0.7738], ["O", "1a", 0.0181, 0.0687, 0.2858], ["O", "1a", 0.0147, 0.3102, 0.7222], ["O", "1a", 0.0867, 0.7913, 0.7222], ["O", "1a", 0.2358, 0.2785, 0.099], ["O", "1a", 0.2644, 0.7705, 0.0996], ["O", "1a", 0.3254, 0.1157, 0.5934], ["O", "1a", 0.3349, 0.1011, 0.9215], ["O", "1a", 0.3681, 0.3761, 0.4198], ["O", "1a", 0.4535, 0.8793, 0.4226], ["O", "1a", 0.5232, 0.406, 0.7612], ["O", "1a", 0.6506, 0.8886, 0.7609], ["O", "1a", 0.6597, 0.6135, 0.5897], ["O", "1a", 0.6631, 0.5993, 0.2859], ["O", "1a", 0.7423, 0.2771, 0.1003], ["O", "1a", 0.7749, 0.7751, 0.1024], ["O", "1a", 0.9036, 0.3138, 0.4636], ["O", "1a", 0.9621, 0.8127, 0.4681], ["O", "1a", 0.9676, 0.5705, 0.9127]], "relaxed_in": "r²SCAN", "starting_structure": "a guess, made by putting other elements into another crystal's structure, and relaxing or resizing it with learned potentials"}, "ground_state": {"method": "r²SCAN", "program": "our DFT code", "energy_above_hull_meV_per_atom": 0, "magnetic_order": "none"}, "notes_on_the_results": {"notes": ["The remaining notes are on the crystal's structure and ground state.", "Without spin–orbit coupling, a wide gap in r²SCAN of an oxide of Bi is typically within about 10% of the measured edge of absorption."]}, "run_times": {"this_property": ["Our DFT code, r²SCAN single point with density of states (28 atoms, 75 k-points, 550-point k-mesh for the density of states): 5.8 min on 16 vCPUs (AMD EPYC)."]}}